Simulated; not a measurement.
{"property": "nucleation of a metal on a surface: a small cluster, flat against heaped", "metal": "Ag", "atoms": 3, "substrate": "Cu(100)", "series": ["Ag clusters on Cu(100), by the number of atoms", "Clusters of 3 atoms on Cu(100), by the metal", "Clusters of 3 Ag atoms, by the substrate"], "slab": "The slab was cut from the bulk crystal, and its lowest 32 atoms are held. Its cell has 80 atoms.", "method": "Plane-wave PAW DFT, with a dipole correction, a 3×3 k-mesh and 0.15 eV of Gaussian smearing, from which the energies are extrapolated to none. r²SCAN+rVV10 (cutoff 450 eV) chose the structures. RPBE (420 eV) and PBEsol (420 eV) relaxed those again wherever they give a value, with no wider search. Each of these has its own lattice constant. In the DFT code each final energy had a search for lower electronic states with collinear spins, which doesn't try every magnetic order. There is no spin–orbit, zero-point or thermal term, and no vibrations were calculated. The free atom is in each method's lowest state, which needn't be the real atom's.", "search": "The learned potentials PET-MAD-S v1.6.0 and PET-OMat-S v1.0.0 (with D3) relaxed 200 random, grown and altered starts, and any that split or came within 4.3 Å of its periodic image was dropped. r²SCAN+rVV10 at 450 eV on a 2×2 k-mesh shifted off Γ began to relax 10 of their low structures, and went on with 6, of which 3 had the full settings. A potential also chose some of the relaxations' steps, but every structure here ends on DFT's own forces (at most 0.06 eV/Å, or 0.08 in the other relaxed methods).", "definitions": "A cluster is heaped if an atom sits on top of others, or stands over 1.2 Å above one and clearly further from the slab, so an upright one counts. Any other is called flat, and can be tilted, puckered or even three-dimensional. Either may be a saddle. One under which a bond of the slab has parted counts apart, as reacted. Reactions, alloying and defects weren't searched for. But for their difference, the energies are of the lower of flat and heaped, and a positive binding is a gain.", "known_errors": "This method missed our own marks against measurements. In r²SCAN+rVV10, dimers' binding on metals had a median error of 47% (0.09 eV; always guessing the measured median gives 34%), too strong in 6 of 14, with the right sign in 10 of 11 changes over 0.1 eV. Lone atoms' binding, nearly all on metals, had a median error of 26% (0.53 eV; always guessing the measured median gives 15%), too strong in 21 of 26, with the right sign in 48 of 62 changes over 0.1 eV. Whether the flat cluster of six is the lower gave the observed wetting in 50 of 59 pairs, and wrongly said 'wets' in 9 and 'does not wet' in 0, while guessing that metals alone are wetted gets 50. No nitride, silica or passivated face was among these. A search of twice the effort from another seed, on 25 random pairs of this sort, ended over 0.1 eV lower for 8 of 129 structures and as much higher for 1 (by at most 1.2 eV, or 11% of that one's binding against free atoms). It found 6 forms that the first hadn't, and missed 3. With a denser mesh (and a metal one layer thicker) or a wider sheet, the binding per atom of 12 clusters of four against free atoms moved by at most 0.09 eV (2%). Heaped less flat moved by at most 0.11 eV (10% of its mean size), but for one case whose new search missed the lowest heap, by 2.0 eV.", "energies_eV": {"binding per atom, against lone adatoms": {"r²SCAN+rVV10": 0.17, "RPBE": 0.11, "PBEsol": 0.17}, "binding of the last atom, against a lone adatom": {"r²SCAN+rVV10": 0.28, "RPBE": 0.19, "PBEsol": 0.28}, "energy per atom over the bulk metal": {"r²SCAN+rVV10": 0.17, "RPBE": 0.01, "PBEsol": 0.15}, "binding per atom, against free atoms": {"r²SCAN+rVV10": 3.0, "RPBE": 2.01, "PBEsol": 2.94}}, "agreement_on_the_sign": {"binding per atom, against lone adatoms": "all 3 methods agree"}, "forms_not_found": {"heaped": "Of the heaped structures that r²SCAN+rVV10 followed, 2 became flat."}, "structures_in_r²SCAN+rVV10": {"surface_cell_ang": [[10.07, 0.0], [0.0, 10.07]], "flat": {"shape": "a line", "raised_atoms": 0, "distances_between_neighbours_ang": [2.73, 2.73], "each_atom's_nearest_in_the_slab_ang": ["Cu 2.55, Cu 2.55, Cu 2.67, Cu 2.67", "Cu 2.62, Cu 2.62, Cu 2.62, Cu 2.62", "Cu 2.55, Cu 2.55, Cu 2.67, Cu 2.67"], "heights_over_the_clean_slab's_highest_atom_but_H_ang": [1.92, 1.96, 1.92], "largest_move_of_a_slab_atom_but_H_ang": 0.09, "bader_charge_e": -0.23, "atoms'_Hirshfeld_moments_muB": [0.0, 0.0, 0.0], "moment_of_the_cell_muB": 0.0, "work_function_eV": 4.22, "binding_within_the_cluster_lifted_off_and_frozen_eV": 2.63, "binding_of_that_frozen_cluster_to_the_slab_eV": 6.38, "distance_to_its_periodic_image_ang": 4.6, "atoms_from_its_middle_ang": ["Ag 2.73 0.00 -0.01", "Ag 0.00 0.00 0.03", "Ag -2.73 0.00 -0.01"], "nearest_slab_atoms_ang": ["Cu 3.81 1.28 -1.94", "Cu -3.81 -1.28 -1.94", "Cu -3.81 1.28 -1.94", "Cu 3.81 -1.28 -1.94", "Cu 1.29 -1.28 -1.86", "Cu 1.29 1.28 -1.86", "Cu -1.29 -1.28 -1.86", "Cu -1.29 1.28 -1.86"]}}, "lone_adatom": {"binding_against_the_free_atom_eV": {"r²SCAN+rVV10": 2.84, "RPBE": 1.89, "PBEsol": 2.76}, "in_r²SCAN+rVV10": {"each_atom's_nearest_in_the_slab_ang": ["Cu 2.57, Cu 2.57, Cu 2.58, Cu 2.58"], "heights_over_the_clean_slab's_highest_atom_but_H_ang": [1.86], "largest_move_of_a_slab_atom_but_H_ang": 0.03, "bader_charge_e": -0.05, "atoms'_Hirshfeld_moments_muB": [0.0], "moment_of_the_cell_muB": 0.0, "work_function_eV": 4.33}}, "free_atom's_unpaired_electrons": {"r²SCAN+rVV10": 1.0, "RPBE": 1.0, "PBEsol": 1.0}, "bulk_metal_cohesive_energy_eV": {"r²SCAN+rVV10": 3.17, "RPBE": 2.02, "PBEsol": 3.09}, "clean_slab_in_r²SCAN+rVV10": {"work_function_eV": 4.6}, "other_runs": "Those of the lone adatom, the clean slab and the other references are in this pair's record of two atoms, and each smaller cluster's in its own.", "run_times": ["search for a cluster's structures on the learned potential PET-MAD-S v1.6.0 (83 atoms): 657 s on 8 vCPUs (AMD EPYC).", "search for a cluster's structures on the learned potential PET-OMat-S v1.0.0 (83 atoms): 198 s on 8 vCPUs (AMD EPYC).", "r²SCAN+rVV10 points of a first look at a cluster (first steps chosen on PET-MAD-S v1.6.0, corrected to them), in the DFT code, 4 runs (83 atoms): 65 to 201 s each on 8 vCPUs (AMD EPYC 9755, Intel Xeon).", "r²SCAN+rVV10 points of a first look at a cluster (first steps chosen on PET-OMat-S v1.0.0, corrected to them), in the DFT code, 6 runs (83 atoms): 103 to 169 s each on 8 vCPUs (AMD EPYC 9755, Intel Xeon).", "r²SCAN+rVV10 points that relax a cluster (first steps chosen on PET-OMat-S v1.0.0, corrected to them), in the DFT code, 2 runs (83 atoms): 210 to 553 s each on 8 vCPUs (AMD EPYC 9755, Intel Xeon).", "r²SCAN+rVV10 points that relax a cluster, with the search for lower states (first steps chosen on PET-MAD-S v1.6.0, corrected to them), in the DFT code (83 atoms): 1,060 s on 16 vCPUs (Intel Xeon).", "r²SCAN+rVV10 points that relax a cluster, with the search for lower states (first steps chosen on PET-OMat-S v1.0.0, corrected to them), in the DFT code, 2 runs (83 atoms): 589 to 1,107 s each on 16 vCPUs (Intel Xeon).", "RPBE points that relax a cluster, with the search for lower states (first steps chosen on PET-OMat-S v1.0.0, corrected to them), in the DFT code (83 atoms): 620 s on 16 vCPUs (AMD EPYC 9755).", "PBEsol points that relax a cluster, with the search for lower states (first steps chosen on PET-OMat-S v1.0.0, corrected to them), in the DFT code (83 atoms): 580 s on 16 vCPUs (AMD EPYC 9755).", "r²SCAN+rVV10 single points of a cluster lifted off its slab, with the search for lower states, in the DFT code (3 atoms): 53 s on 8 vCPUs (Intel Xeon)."]}